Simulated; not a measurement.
{"formula": "SrAg2P4O12", "space_group": "P4/nbm", "property": "orbital make-up of the electronic states", "method": {"name": "r²SCAN, with Löwdin's projections of the states", "program": "our DFT code", "known_error": "In our tests on 61 crystals, our DFT code and VASP agreed within 0.05 eV on a centre and 1 point on a share nine times in ten, but another choice of orbitals often changes a share by 10 to 60% of itself, and typically moves a centre by 0.1 eV, or by 0.3 for an early metal's d and 0.7 for a metal's p."}, "notes": ["Our DFT code projects the states on free atoms' orbitals, made orthogonal by Löwdin's method, and our own script averages over energy, so counts and shares are approximate.", "A shell's centre is the mean energy of the middle 80% of its filled states, over all its element's atoms, and its marks are the means around their 10% and 90% points. Its count includes its share of the bonds, so a formally empty shell has one too.", "Energies are from the valence-band top, and states are counted down to −12 eV. A shell may have gaps between its marks, so its centre is a mean and needn't be a level. Weight in a distant band can pull a mark far out, and the centre too.", "The shares of the highest filled and the lowest empty state are means over any states that are degenerate with them. Those within 0.3 eV can differ, since a flatter band nearby can outweigh that state.", "The empty d shell of Sr is projected on for the shares, and not for the counts.", "The d shell of Sr is wide enough to take in part of the neighbours' states, so its weight in the filled states can be too high.", "The remaining notes are on the crystal's structure and ground state.", "r²SCAN puts Cu's and Ag's filled d levels too high, so such a compound's gap is typically 0.8 to 1.5 eV too narrow, and can close."], "caution": "Some of these results are doubtful; see the notes after them.", "structure": {"origin_choice": 2, "cell": {"a": 9.918, "c": 5.122}, "sites": [["Ag", "4e", 0, 0, 0], ["Sr", "2a", 0.25, 0.25, 0], ["P", "8l", 0.5374, 0.25, 0.5], ["O", "8m", 0.1397, 0.8603, 0.3799], ["O", "16n", 0.0378, 0.1929, 0.2744]], "relaxed_in": "r²SCAN", "starting_structure": "a guess, made by putting other elements into another crystal's structure, and relaxing or resizing it with learned potentials"}, "values": {"filled_shells": {"Ag 4d": {"electrons_per_atom": 9.9, "centre_eV": -1.36, "lower_mark_eV": -3.1, "upper_mark_eV": -0.4}, "P 3p": {"electrons_per_atom": 1.1, "centre_eV": -6.93, "lower_mark_eV": -11.1, "upper_mark_eV": -3.2}, "O 2p": {"electrons_per_atom": 4.9, "centre_eV": -4.34, "lower_mark_eV": -8.0, "upper_mark_eV": -2.1}}, "shares_within_0.3_eV_of_the_valence_band_top_percent": {"Ag 4d": 69, "O 2p": 26, "P 3p": 1, "the rest": 4}, "shares_within_0.3_eV_of_the_conduction_band_bottom_percent": {"O 2p": 3, "Sr 4d": 1, "Ag 4d": 1, "the rest": 95}, "shares_of_the_highest_filled_state_percent": {"Ag 4d": 66, "O 2p": 31, "P 3p": 1, "the rest": 2}, "shares_of_the_lowest_empty_state_percent": {"O 2p": 1, "Ag 4d": 1, "Sr 4d": 1, "the rest": 97}}, "ground_state": {"method": "r²SCAN", "program": "our DFT code", "energy_above_hull_meV_per_atom": 0, "magnetic_order": "none"}, "notes_on_the_results": {"notes": ["What a shell has below the lowest energy that is counted, as in the 2s bands of N, O and F, is left out, so its count can be short. That limit may run through a band here, so the marks and centres of P 3p may depend on it.", "The rest of the states lies in shells that aren't named, such as most elements' outer s, or in no orbital, as between the atoms. At the conduction-band bottom it is so large that the named shells are a poor description. Most metals' empty p shells aren't projected on, so their neighbours' counts and shares take in part of that weight."]}, "run_times": {"this_property": ["Our DFT code, r²SCAN single point with density of states, 2 runs (38 atoms, 45 k-points, 396-point k-mesh for the density of states): 39 to 44 s each on 16 vCPUs (AMD EPYC).", "Of these, the runs added for the analysis of the shells (methods run: r²SCAN) used 10 vCPU-minutes.", "Of these, the runs added for the analysis of the band edges (methods run: r²SCAN) used 12 vCPU-minutes.", "A calculation may also rest on runs that weren't added for it."]}}